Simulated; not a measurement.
{"formula": "Nb3AsP6O24", "space_group": "R3", "property": "surface energy and band edges", "of": {"face": "(1 0 -1 1)", "terminations": ["P, with O at 0.11 Å beneath it as cut", "O, with As at 0.53 Å beneath it as cut"]}, "method": {"name": "r²SCAN on a slab", "program": "dft"}, "notes": ["The cut breaks 4.4 As–O (2.02 to 2.21 Å), 2.9 Nb–O (1.93 to 2.01 Å) and 1.5 P–O (1.55 Å) bonds per nm², for the two new faces together.", "The slab's two sides differ, so its energy and stress are their means, and any pair of numbers is in the order of the terminations.", "The slab is bare and stoichiometric. A learned potential (PET-OMat) chose its cut.", "The remaining notes are on the crystal's structure and ground state.", "The gap in r²SCAN is typically 20 to 30% too narrow, by our tests."], "caution": "Some of these results are doubtful; see the notes after them.", "values": {"mean_surface_energy_J_per_m2": null, "ionisation_energy_eV": null, "electron_affinity_eV": null}, "structure": {"cell": {"a": 8.66, "c": 22.363}, "sites": [["Nb", "3a", 0, 0, 0], ["Nb", "3a", 0, 0, 0.2161], ["Nb", "3a", 0, 0, 0.4956], ["As", "3a", 0, 0, 0.7098], ["P", "9b", 0.0089, 0.7293, 0.1059], ["P", "9b", 0.0543, 0.3866, 0.2735], ["O", "9b", 0.0207, 0.1952, 0.5493], ["O", "9b", 0.02, 0.8307, 0.1639], ["O", "9b", 0.069, 0.8625, 0.053], ["O", "9b", 0.0799, 0.8396, 0.7645], ["O", "9b", 0.1456, 0.4718, 0.9299], ["O", "9b", 0.1565, 0.6788, 0.113], ["O", "9b", 0.1797, 0.4495, 0.6199], ["O", "9b", 0.1858, 0.4516, 0.3247]], "relaxed_in": "r²SCAN", "starting_structure": "a guess, made by putting other elements into another crystal's structure, and relaxing or resizing it with learned potentials", "slab": {"atoms": 102, "thickness_A": 21.3, "surface_cell": {"a": 8.66, "b": 8.98, "gamma": 118.8}}}, "ground_state": {"method": "r²SCAN", "program": "dft", "energy_above_hull_meV_per_atom": 0, "magnetic_order": "none"}, "notes_on_the_results": {"notes": ["As cut, the slab has an electric field inside, from a polar cut or from charge that passes between its sides, and it wasn't relaxed. Another termination of this face needn't have one. Such a field tilts a slab's levels, and makes its energy depend on its thickness. So its figures are unreliable, and none is given as a value."], "on_the_method": {"known_error": "None applies, since it gives no value."}}, "run_times": {"this_property": ["The learned potential PET-OMat, first guess at the structure, which DFT may not use (34 atoms): 11 s on 4 vCPUs (Intel Xeon).", "The learned potential PET-OMat, screening and relaxations of candidate slabs, 6 runs: from 2.9 min (at most 128 atoms, 1 face) to 13 min (at most 128 atoms, 9 faces) on 16 vCPUs, summing to 40 min.", "r²SCAN single point, 20 runs: from 18 s (68 atoms, 9 k-points, cell with vacuum) to 12 min (170 atoms, 35 k-points, cell with vacuum) on 16 vCPUs, summing to 73 min.", "r²SCAN single point, 5 runs (34 atoms): from 39 s to 58 s (both of those: 36 k-points) on 4 vCPUs (AMD EPYC), summing to 4.2 min.", "r²SCAN relaxation in a fixed cell, 3 runs (cell with vacuum): from 30 s (68 atoms, 4 k-points, 8 steps) to 1.9 min (102 atoms, 25 k-points, 8 steps) on 16 vCPUs (AMD EPYC), summing to 2.9 min.", "r²SCAN single point with band energies (102 atoms, 49 k-points, bands at 8 k-points, cell with vacuum): 2.5 min on 16 vCPUs (AMD EPYC).", "r²SCAN single point with band energies, 2 runs (34 atoms, bands at 1 k-point): 18 s (16 k-points) and 23 s (25 k-points) on 4 vCPUs (AMD EPYC).", "HSE06 single point with band energies (34 atoms, 25 k-points, bands at 2 k-points): 77 s on 16 vCPUs (AMD EPYC).", "HSE06 single point (68 atoms, 9 k-points, cell with vacuum): 2.4 min on 16 vCPUs (AMD EPYC).", "Together these used 33 vCPU-hours.", "These runs were for 6 cuts of its faces together."]}}